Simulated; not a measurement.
{"formula": "La6RhBr10", "space_group": "P-1", "property": "effective masses", "method": {"name": "r²SCAN+rVV10 without spin–orbit coupling or phonons, as the bare bands' conductivity masses, averaged over each edge's carriers at 300 K", "program": "The DFT code and BoltzTraP2 26.3.1"}, "notes": ["A carrier's mass is the harmonic mean over directions.", "The distance to the next band is the least at one k-point, among the states within 0.1 eV of the edge.", "The moments are held in their order, which a real crystal may have lost at 300 K. Another order, even of nearly the same energy, can halve or double a heavy mass.", "The remaining notes are on the crystal's structure and ground state.", "r²SCAN+rVV10 can choose the wrong magnetic order, or give one to a crystal that really has none."], "caution": "Some of these results are doubtful; see the notes after them.", "values": {"electron_mass_mₑ": 9.7, "electron_masses_by_direction_mₑ": {"at 20° from [01−1]": 6.0, "at 14° from the normal to the bc plane": 11, "at 15° from [011]": 20}, "electron_density_of_states_mass_mₑ": 7.7, "effective_density_of_conduction_states_at_300_K_per_cm3": 5.4e+20, "distance_to_the_next_conduction_band_of_its_spin_eV": 0.05, "hole_mass_mₑ": 1.8, "hole_masses_by_direction_mₑ": {"at 12° from [01−1]": 1.1, "at 16° from [1−1−1]": 2.1, "at 18° from [111]": 3.3}, "hole_density_of_states_mass_mₑ": 1.6, "effective_density_of_valence_states_at_300_K_per_cm3": 5.3e+19, "distance_to_the_next_valence_band_of_its_spin_eV": 0.09}, "structure": {"cell": {"a": 7.725, "b": 9.482, "c": 9.574, "alpha": 111.07, "beta": 97.4, "gamma": 108.16}, "sites": [["La", "2i", 0.0157, 0.6951, 0.8957], ["La", "2i", 0.1354, 0.0498, 0.7473], ["La", "2i", 0.3871, 0.1595, 0.203], ["Rh", "1a", 0, 0, 0], ["Br", "2i", 0.098, 0.3748, 0.8323], ["Br", "2i", 0.1806, 0.7237, 0.6275], ["Br", "2i", 0.2646, 0.0673, 0.4546], ["Br", "2i", 0.3904, 0.4907, 0.2864], ["Br", "2i", 0.442, 0.8241, 0.0767]], "relaxed_in": "r²SCAN+rVV10", "starting_structure": "a guess, made by putting other elements into another crystal's structure, and relaxing or resizing it with learned potentials"}, "ground_state": {"method": "r²SCAN+rVV10", "program": "dft", "energy_above_hull_meV_per_atom": 38, "magnetic_order": "antiferromagnetic"}, "notes_on_the_results": {"notes": ["The gap of these bands, 0.24 eV, is well under HSE06's, 0.55, so their edges may be other states than the real ones, or have other shapes.", "The magnetic cell is twice as large as the crystal's primitive cell. That folds the bands, so the next band can be the same one, brought from another wavevector.", "The remaining notes are on the crystal's structure and ground state.", "Each spin is spread over several atoms or lies between them. The spin density's absolute value adds up to 1.34 μB per formula unit, and the moments within atomic spheres, without their signs, to 0.40. The state that counts as parallel spins has a net moment of 1.00 μB per formula unit, though part of that state's own spin density is opposed, so that its absolute value adds up to 1.35.", "In r²SCAN+rVV10, a gap as narrow as this crystal's is often half the real one, or less.", "Another opposed order of its spins, which wasn't relaxed, may lie as low, and would have somewhat different moments and bands."], "on_the_method": {"known_error": "We have no test on magnets or on bands as narrow as its electrons', whose masses depend strongly on the functional, and whose real carriers often hop as small polarons."}}, "run_times": {"this_property": ["r²SCAN+rVV10 single point with band energies, 6 runs (34 atoms, 48 k-points, spin-polarised): from 1.8 min (bands at 1 k-point) to 19 min (bands at 320 k-points) on 16 vCPUs (Intel Xeon), summing to 46 min.", "BoltzTraP2, band interpolation and Boltzmann transport (34 atoms, 22 bands, 468 irreducible k-points): 6 s on 16 vCPUs (AMD EPYC).", "Together these used 12 vCPU-hours."]}}